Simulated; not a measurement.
{"material": "P6/mmm ThNi₂(10-10) on Pnma LaInO₃(100)", "family": "metals on semiconductors and insulators", "design": {"substrate": "LaInO3", "film": "ThNi2", "fit": 1}, "method": "One abrupt interface between two stoichiometric slabs in vacuum, at 0 K, with the film strained to the substrate. Indices are on the axes of each space group's standard setting. Each crystal was relaxed beforehand in r²SCAN+rVV10 in VASP. The learned potential PET-MAD ranked its faces and endings, and with D3 chose the arrangement, and but for magnetic metals and some other magnets set the film's thinning and inner displacements and each slab's far face, which DFT holds as they are. r²SCAN+rVV10 in our DFT code (PAW, 480 eV, dipole correction) relaxed up to 6 Å on each side of the interface, and the same atoms of each slab alone, for up to three pairs of endings. The values are those of the pair with the highest work of separation less the cost of its two cuts, which is the potential's less what the bare slabs gain in DFT. Band edges are those of the unstrained bulk crystals in HSE06, plus any spin–orbit shift from r²SCAN in VASP, lined up by the atoms' potentials in each slab's middle, and followed to the interface along any field there.", "check_against_measurements": {"summary": "The barriers were compared with published measurements on 249 pairs, whatever face was measured and with a pair's two barriers related by its measured gap, and were 0.45 eV off for electrons and 0.53 for holes (root mean square), with the largest misses on wide gaps. Their differences between two substrates under one metal beat predicting none, though for electrons only narrowly without the gaps of over 5 eV, but those between two metals on one substrate didn't: they were 0.44 eV off against 0.38, though 70% of those measured at 0.2 eV or more had the right sign. The works were compared with those of 62 pairs, mostly from liquid drops on ceramics or glass and then raised by 28% (the median by which the solid metals' calculated surface energies exceed their liquids' measured surface tensions), and were 0.76 J/m² too high on average, most of all on nitrides, SiC and diamond, and their differences were worse than predicting none (1.04 against 0.54 J/m²). The dipole is unchecked. Where two metals' barriers were calculated to differ by 0.65 eV or more, the measured difference was typically a third of that, so a ranking of metals is the calculation's, and may not hold in real contacts. The 25 electron barriers that were calculated at 0.6 eV or less, with 1.5 eV or more for holes, were 0.5 eV too low on average. About a fifth of the library was added after this comparison: most of its magnets, ordered alloys and semimetals, every crystal of over 24 atoms, and those with Pr, Nd or a noble gas. Eleven electron barriers with those metals, seven of them Cr's, were then 0.77 eV off, or 0.43 without Cr on BN, which was 2.2 eV too low. Three more were stopped unfinished.", "properties": {"electron barrier": {"bar": "missed, with an error in a change of substrate of 0.63 eV, against a bar of 0.40 and 1.31 for predicting no change", "least_change_taken_as_resolved": "0.65 eV"}, "hole barrier": {"bar": "missed, with an error in a change of substrate of 0.80 eV, against a bar of 0.40 and 1.71 for predicting no change", "least_change_taken_as_resolved": "0.8 eV"}}, "failed": {"a barrier's change between two metals on one substrate": "an error of 0.44 eV, against a bar of 0.40 and 0.38 for predicting no change", "work of separation": "an error in a change of 1.04 J/m², against a bar of 0.45 and 0.54 for predicting no change"}}, "known_limit": "Against measurements of liquid metals on crystals with a gap, this method's works of separation did worse than predicting no change. They are those of ideal, clean faces, and can be many times the measured ones, above all on diamond, SiC and nitrides.", "warnings": ["Nothing tests how far the two crystals would react in time, or whether this interface could be grown. Other faces, endings or oxygen contents can give very different values."], "substrate": {"formula": "LaInO3", "space_group": "Pnma", "lattice_lengths_A": [5.941, 8.227, 5.723], "face": "(100)", "cells_in_the_ending": 1, "outer_planes_before_relaxing": "O₂, LaO at 0.9 Å, In₂O at 1.3 Å, La at 1.5 Å", "on_the_relaxed_bare_face": "each element's outermost atom lies at a depth of 0.0 Å for O, 0.7 Å for La and 0.9 Å for In", "hse06_gap_eV": 4.35, "r2scan_rvv10_gap_without_spin_orbit_coupling_eV": 3.51, "spin_orbit_coupling_included": true, "bare_ionisation_energy_eV": 6.87, "bare_electron_affinity_eV": 2.52}, "film": {"formula": "ThNi2", "space_group": "P6/mmm", "lattice_lengths_A": [4.066, 4.066, 3.759], "face": "(10-10)", "cells_in_the_ending": 1, "outer_planes_before_relaxing": "Ni, Th at 1.2 Å, Ni at 2.3 Å", "on_the_relaxed_bare_face": "each element's outermost atom lies at a depth of 0.0 Å for Ni and 1.1 Å for Th", "note": "The lattice lengths are the unstrained crystal's, and the bare levels the strained film's.", "bare_work_function_eV": 4.18}, "fit": "6 cells of ThNi₂(10-10) on 2 of LaInO₃(100), with [1-210] along [010], in 94.2 Å² and 212 atoms; the film is strained by +1.5% and +1.2% in the plane and −1.9% along its normal", "values": {"electron_barrier_eV": 1.39, "hole_barrier_eV": 2.96, "work_of_separation_J_per_m2": 2.7, "shortest_distance_across_A": 1.89, "interface_dipole_eV": 0.27}, "standard_errors": {}, "definitions": {"electron_barrier_eV": "The substrate's conduction edge less the Fermi level.", "hole_barrier_eV": "The Fermi level less the substrate's valence edge.", "work_of_separation_J_per_m2": "The energy to part the interface into two relaxed slabs, with the film still strained.", "shortest_distance_across_A": "The shortest distance between an atom of the substrate and one of the film.", "interface_dipole_eV": "How far joining raises the film's levels against the substrate's, from where a common vacuum level puts them."}, "search": ["the learned potential PET-MAD, with D3's dispersion, relaxed 30 placings of 3 pairs of endings, and has a work of separation of 2.54 J/m² for this one", "LaInO₃ ends, before relaxing and in one cell of its face, in O₂, LaO at 0.9 Å, In₂O at 1.3 Å, La at 1.5 Å", "ThNi₂ ends, before relaxing and in one cell of its face, in Ni, Th at 1.2 Å, Ni at 2.3 Å"], "other_endings": ["in the same DFT with ThNi₂ ending in Th, Ni at 1.2 Å, Ni at 2.3 Å, which ranks 0.57 J/m² behind: electron barrier 0.96 eV, hole barrier 3.38 eV, dipole −0.42 eV and work of separation 2.20 J/m², with a bare work function of 3.06 eV for ThNi₂ and Ni–O nearest across (its joined cell's furthest atom, of O, moved 2.16 Å; less sure, for a rearranged joined cell and the start of a reaction or of mixing)", "in the same DFT with ThNi₂ ending in Ni, Ni at 1.2 Å, Th at 2.3 Å, which ranks 1.05 J/m² behind: electron barrier 1.69 eV, hole barrier 2.66 eV, dipole +0.44 eV and work of separation 1.74 J/m², with a bare work function of 4.65 eV for ThNi₂ and Ni–O nearest across (its joined cell's furthest atom, of Ni, moved 0.90 Å)"], "bonding": "shortest distance across 1.89 Å (Ni–O, the film's atom first); contacts within 1.17 times their covalent radii and 0.7 Å of both atoms' shortest: Ni–O 5.3 per nm² at 1.89–2.00 Å, Th–O 4.2 per nm² at 2.18–2.22 Å, Ni–In 6.4 per nm² at 2.53–2.80 Å", "structure": {"cell_A": [[0.0, 8.227, 0.0], [-11.447, 0.0, 0.0], [0.0, 0.0, 48.0]], "symbols": "O O La O In In O La O O O O La O In In O La O O O O La O In In O La O O O O La O In In O La O O O O La O In In O La O O O O La O In In O La O O O O La O In In O La O O O O La O In In O La O O O O La O In In O La O O O O La O In In O La O O O O La O In In O La O O O O La O In In O La O O O O La O In In O La O O O O La O In In O La O O Ni Th Ni Ni Th Ni Ni Th Ni Ni Th Ni Ni Th Ni Ni Th Ni Ni Th Ni Ni Th Ni Ni Th Ni Ni Th Ni Ni Th Ni Ni Th Ni Ni Th Ni Ni Th Ni Ni Th Ni Ni Th Ni Ni Th Ni Ni Th Ni Ni Th Ni Ni Th Ni Ni Th Ni Ni Th Ni Ni Th Ni Ni Th Ni", "substrate_atoms": 140, "positions_from_the_learned_potential_A": [[-1.95, 3.97, 7.31], [-1.94, 0.14, 7.31], [-2.71, 6.17, 7.97], [-5.07, 2.06, 7.9], [-5.81, 0.11, 8.25], [-5.81, 4.0, 8.25], [-0.41, 6.17, 8.34], [-2.79, 2.06, 8.37], [-4.03, 4.6, 9.31], [-4.03, 7.74, 9.32], [-1.07, 3.68, 10.1], [-1.06, 0.43, 10.1], [-5.6, 6.17, 10.79], [-3.51, 2.06, 10.83], [-2.88, 0.02, 11.13], [-2.88, 4.09, 11.13], [-2.26, 6.17, 11.3], [-0.09, 2.06, 11.51], [-4.6, 4.61, 12.33], [-4.6, 7.73, 12.33], [-1.74, 3.62, 12.95], [-1.74, 0.5, 12.95], [-2.95, 6.17, 13.81], [-5.07, 2.06, 13.85], [-5.72, 0.0, 14.13], [-5.72, 4.11, 14.13], [-0.65, 6.17, 14.4], [-2.77, 2.06, 14.44], [-3.98, 4.61, 15.3], [-3.98, 7.73, 15.3], [-1.12, 3.62, 15.92], [-1.12, 0.5, 15.92], [-5.63, 6.17, 16.78], [-3.52, 2.06, 16.83], [-2.86, 0.0, 17.1], [-2.86, 4.11, 17.1], [-2.21, 6.17, 17.37], [-0.09, 2.06, 17.41], [-4.6, 4.61, 18.27], [-4.6, 7.73, 18.27], [-1.74, 3.62, 18.89], [-1.74, 0.5, 18.89], [-2.95, 6.17, 19.75], [-5.07, 2.06, 19.8], [-5.72, 0.0, 20.07], [-5.72, 4.11, 20.07], [-0.65, 6.17, 20.34], [-2.77, 2.06, 20.38], [-3.98, 4.61, 21.24], [-3.98, 7.73, 21.24], [-1.11, 3.64, 21.83], [-1.13, 0.49, 21.81], [-5.52, 6.19, 22.78], [-3.5, 2.06, 22.71], [-2.88, 0.02, 22.99], [-2.87, 4.1, 23.0], [-2.37, 6.17, 23.12], [-0.06, 2.03, 23.27], [-4.49, 4.68, 24.36], [-4.52, 7.76, 24.35], [-1.6, 3.51, 24.61], [-1.65, 0.46, 24.67], [-3.01, 6.23, 25.58], [-4.79, 2.11, 25.43], [-5.75, 0.25, 26.2], [-5.7, 4.01, 26.18], [-0.74, 6.1, 25.29], [-2.65, 2.04, 26.08], [-2.95, 4.32, 27.31], [-3.0, 8.07, 27.38], [-7.67, 3.97, 7.31], [-7.67, 0.14, 7.31], [-8.44, 6.17, 7.97], [-10.79, 2.06, 7.9], [-0.09, 0.11, 8.25], [-0.09, 4.0, 8.25], [-6.13, 6.17, 8.34], [-8.52, 2.06, 8.37], [-9.75, 4.6, 9.31], [-9.75, 7.74, 9.32], [-6.79, 3.68, 10.1], [-6.79, 0.43, 10.1], [-11.32, 6.17, 10.79], [-9.23, 2.06, 10.83], [-8.61, 0.02, 11.13], [-8.61, 4.09, 11.13], [-7.98, 6.17, 11.3], [-5.81, 2.06, 11.51], [-10.33, 4.61, 12.33], [-10.33, 7.73, 12.33], [-7.46, 3.62, 12.95], [-7.46, 0.5, 12.95], [-8.67, 6.17, 13.81], [-10.79, 2.06, 13.85], [0.0, 0.0, 14.13], [0.0, 4.11, 14.13], [-6.38, 6.17, 14.4], [-8.5, 2.06, 14.44], [-9.71, 4.61, 15.3], [-9.71, 7.73, 15.3], [-6.84, 3.62, 15.92], [-6.84, 0.5, 15.92], [-11.36, 6.17, 16.78], [-9.24, 2.06, 16.83], [-8.59, 0.0, 17.1], [-8.59, 4.11, 17.1], [-7.93, 6.17, 17.37], [-5.81, 2.06, 17.41], [-10.33, 4.61, 18.27], [-10.33, 7.73, 18.27], [-7.46, 3.62, 18.89], [-7.46, 0.5, 18.89], [-8.67, 6.17, 19.75], [-10.79, 2.06, 19.8], [0.0, 0.0, 20.07], [0.0, 4.11, 20.07], [-6.38, 6.17, 20.34], [-8.5, 2.06, 20.38], [-9.71, 4.61, 21.24], [-9.71, 7.73, 21.24], [-6.85, 3.61, 21.8], [-6.83, 0.48, 21.82], [-0.0, 6.12, 22.88], [-9.12, 2.06, 22.89], [-8.53, 8.19, 22.98], [-8.52, 4.16, 22.98], [-7.83, 6.17, 23.32], [-5.81, 2.06, 23.31], [-10.1, 4.54, 24.36], [-10.12, 7.66, 24.29], [-7.29, 3.65, 24.75], [-7.33, 0.54, 24.75], [-8.52, 6.19, 25.66], [-10.9, 1.94, 25.58], [-0.02, 8.04, 25.95], [-0.08, 4.21, 25.97], [-6.21, 6.25, 26.16], [-8.67, 2.11, 25.9], [-8.7, 4.28, 27.31], [-8.67, 8.13, 27.35], [-9.62, 0.78, 40.69], [-7.69, 6.97, 39.66], [-9.6, 4.92, 38.45], [-9.61, 6.98, 37.39], [-7.7, 0.81, 36.17], [-9.61, 6.98, 35.06], [-9.61, 0.81, 33.94], [-7.68, 6.92, 32.78], [-9.52, 4.9, 31.63], [-9.52, 6.99, 30.5], [-7.65, 4.52, 29.23], [-10.31, 7.55, 28.15], [-9.62, 4.9, 40.69], [-7.69, 2.85, 39.66], [-9.6, 0.81, 38.45], [-9.61, 2.86, 37.39], [-7.7, 4.92, 36.17], [-9.61, 2.87, 35.06], [-9.61, 4.92, 33.94], [-7.68, 2.81, 32.76], [-9.56, 0.84, 31.63], [-9.53, 2.86, 30.4], [-7.66, 0.4, 29.25], [-10.34, 3.63, 28.12], [-1.98, 0.78, 40.69], [-0.06, 6.97, 39.66], [-1.97, 4.92, 38.45], [-1.98, 6.98, 37.39], [-0.07, 0.81, 36.17], [-1.98, 6.98, 35.06], [-1.98, 0.81, 33.94], [-0.07, 7.04, 32.81], [-2.06, 4.88, 31.63], [-2.07, 6.98, 30.5], [-0.06, 5.28, 29.61], [-1.29, 7.59, 28.15], [-1.98, 4.9, 40.69], [-0.06, 2.85, 39.66], [-1.97, 0.81, 38.45], [-1.98, 2.86, 37.39], [-0.07, 4.92, 36.17], [-1.98, 2.87, 35.06], [-1.98, 4.92, 33.94], [-0.07, 2.92, 32.79], [-2.02, 0.83, 31.63], [-2.08, 2.84, 30.39], [-0.07, 1.16, 29.49], [-1.31, 3.6, 28.15], [-5.8, 0.78, 40.69], [-3.88, 6.97, 39.66], [-5.79, 4.92, 38.45], [-5.79, 6.98, 37.39], [-3.89, 0.81, 36.17], [-5.79, 6.98, 35.06], [-5.79, 0.81, 33.94], [-3.91, 6.91, 32.79], [-5.79, 4.72, 31.62], [-5.79, 6.71, 30.33], [-3.95, 4.58, 29.24], [-5.9, 6.3, 28.02], [-5.8, 4.9, 40.69], [-3.88, 2.85, 39.66], [-5.79, 0.81, 38.45], [-5.79, 2.86, 37.39], [-3.89, 4.92, 36.17], [-5.79, 2.87, 35.06], [-5.79, 4.92, 33.94], [-3.91, 2.81, 32.76], [-5.79, 0.52, 31.63], [-5.77, 2.61, 30.5], [-3.96, 0.4, 29.31], [-5.87, 2.17, 28.18]], "relaxed_positions_A": [[-1.95, 3.97, 7.31], [-1.94, 0.14, 7.31], [-2.71, 6.17, 7.97], [-5.07, 2.06, 7.9], [-5.81, 0.11, 8.25], [-5.81, 4.0, 8.25], [-0.41, 6.17, 8.34], [-2.79, 2.06, 8.37], [-4.03, 4.6, 9.31], [-4.03, 7.74, 9.32], [-1.07, 3.68, 10.1], [-1.06, 0.43, 10.1], [-5.6, 6.17, 10.79], [-3.51, 2.06, 10.83], [-2.88, 0.02, 11.13], [-2.88, 4.09, 11.13], [-2.26, 6.17, 11.3], [-0.09, 2.06, 11.51], [-4.6, 4.61, 12.33], [-4.6, 7.73, 12.33], [-1.74, 3.62, 12.95], [-1.74, 0.5, 12.95], [-2.95, 6.17, 13.81], [-5.07, 2.06, 13.85], [-5.72, 0.0, 14.13], [-5.72, 4.11, 14.13], [-0.65, 6.17, 14.4], [-2.77, 2.06, 14.44], [-3.98, 4.61, 15.3], [-3.98, 7.73, 15.3], [-1.12, 3.62, 15.92], [-1.12, 0.5, 15.92], [-5.63, 6.17, 16.78], [-3.52, 2.06, 16.83], [-2.86, 0.0, 17.1], [-2.86, 4.11, 17.1], [-2.21, 6.17, 17.37], [-0.09, 2.06, 17.41], [-4.6, 4.61, 18.27], [-4.6, 7.73, 18.27], [-1.74, 3.62, 18.89], [-1.74, 0.5, 18.89], [-2.95, 6.17, 19.75], [-5.07, 2.06, 19.8], [-5.72, 0.0, 20.07], [-5.72, 4.11, 20.07], [-0.65, 6.17, 20.34], [-2.77, 2.06, 20.38], [-3.98, 4.61, 21.24], [-3.98, 7.73, 21.24], [-1.11, 3.65, 21.84], [-1.13, 0.47, 21.83], [-5.52, 6.19, 22.77], [-3.5, 2.06, 22.71], [-2.88, 0.02, 22.99], [-2.88, 4.09, 23.01], [-2.38, 6.17, 23.12], [-0.06, 2.03, 23.26], [-4.5, 4.67, 24.38], [-4.54, 7.75, 24.35], [-1.6, 3.51, 24.61], [-1.65, 0.45, 24.68], [-3.02, 6.23, 25.57], [-4.77, 2.1, 25.44], [-5.75, 0.27, 26.24], [-5.69, 3.97, 26.19], [-0.74, 6.1, 25.3], [-2.63, 2.03, 26.08], [-3.01, 4.34, 27.31], [-3.07, 8.06, 27.39], [-7.67, 3.97, 7.31], [-7.67, 0.14, 7.31], [-8.44, 6.17, 7.97], [-10.79, 2.06, 7.9], [-0.09, 0.11, 8.25], [-0.09, 4.0, 8.25], [-6.13, 6.17, 8.34], [-8.52, 2.06, 8.37], [-9.75, 4.6, 9.31], [-9.75, 7.74, 9.32], [-6.79, 3.68, 10.1], [-6.79, 0.43, 10.1], [-11.32, 6.17, 10.79], [-9.23, 2.06, 10.83], [-8.61, 0.02, 11.13], [-8.61, 4.09, 11.13], [-7.98, 6.17, 11.3], [-5.81, 2.06, 11.51], [-10.33, 4.61, 12.33], [-10.33, 7.73, 12.33], [-7.46, 3.62, 12.95], [-7.46, 0.5, 12.95], [-8.67, 6.17, 13.81], [-10.79, 2.06, 13.85], [0.0, 0.0, 14.13], [0.0, 4.11, 14.13], [-6.38, 6.17, 14.4], [-8.5, 2.06, 14.44], [-9.71, 4.61, 15.3], [-9.71, 7.73, 15.3], [-6.84, 3.62, 15.92], [-6.84, 0.5, 15.92], [-11.36, 6.17, 16.78], [-9.24, 2.06, 16.83], [-8.59, 0.0, 17.1], [-8.59, 4.11, 17.1], [-7.93, 6.17, 17.37], [-5.81, 2.06, 17.41], [-10.33, 4.61, 18.27], [-10.33, 7.73, 18.27], [-7.46, 3.62, 18.89], [-7.46, 0.5, 18.89], [-8.67, 6.17, 19.75], [-10.79, 2.06, 19.8], [0.0, 0.0, 20.07], [0.0, 4.11, 20.07], [-6.38, 6.17, 20.34], [-8.5, 2.06, 20.38], [-9.71, 4.61, 21.24], [-9.71, 7.73, 21.24], [-6.84, 3.61, 21.81], [-6.83, 0.48, 21.83], [-0.01, 6.12, 22.87], [-9.12, 2.05, 22.91], [-8.53, 8.18, 22.99], [-8.52, 4.16, 22.99], [-7.81, 6.17, 23.33], [-5.8, 2.05, 23.31], [-10.09, 4.54, 24.36], [-10.11, 7.66, 24.31], [-7.28, 3.65, 24.75], [-7.33, 0.53, 24.77], [-8.5, 6.2, 25.65], [-10.93, 1.93, 25.59], [-0.02, 8.03, 25.95], [-0.07, 4.21, 25.97], [-6.18, 6.25, 26.23], [-8.69, 2.12, 25.88], [-8.72, 4.31, 27.31], [-8.68, 8.14, 27.36], [-9.63, 0.8, 40.76], [-7.71, 6.98, 39.73], [-9.61, 4.94, 38.52], [-9.62, 7.0, 37.45], [-7.71, 0.83, 36.24], [-9.62, 7.0, 35.13], [-9.62, 0.83, 34.0], [-7.7, 6.9, 32.8], [-9.57, 4.9, 31.68], [-9.57, 6.99, 30.54], [-7.68, 4.53, 29.23], [-10.34, 7.61, 28.18], [-9.63, 4.91, 40.76], [-7.71, 2.87, 39.73], [-9.61, 0.82, 38.52], [-9.62, 2.88, 37.45], [-7.71, 4.94, 36.24], [-9.62, 2.89, 35.13], [-9.62, 4.94, 34.0], [-7.71, 2.79, 32.81], [-9.6, 0.84, 31.67], [-9.56, 2.86, 30.43], [-7.7, 0.41, 29.27], [-10.36, 3.66, 28.15], [-2.0, 0.8, 40.76], [-0.08, 6.98, 39.73], [-1.98, 4.94, 38.52], [-1.99, 7.0, 37.45], [-0.08, 0.83, 36.24], [-1.99, 7.0, 35.13], [-1.99, 0.83, 34.0], [-0.08, 7.08, 32.86], [-2.04, 4.91, 31.68], [-2.08, 7.0, 30.54], [-0.09, 5.39, 29.58], [-1.34, 7.66, 28.16], [-2.0, 4.91, 40.76], [-0.08, 2.87, 39.73], [-1.98, 0.82, 38.52], [-1.99, 2.88, 37.45], [-0.08, 4.94, 36.24], [-1.99, 2.89, 35.13], [-1.99, 4.94, 34.0], [-0.09, 2.96, 32.83], [-2.02, 0.84, 31.68], [-2.11, 2.87, 30.44], [-0.1, 1.26, 29.5], [-1.34, 3.66, 28.18], [-5.81, 0.8, 40.76], [-3.89, 6.98, 39.73], [-5.8, 4.94, 38.52], [-5.8, 7.0, 37.45], [-3.9, 0.83, 36.24], [-5.8, 7.0, 35.13], [-5.8, 0.83, 34.0], [-3.92, 6.9, 32.81], [-5.81, 4.74, 31.7], [-5.82, 6.76, 30.41], [-3.97, 4.59, 29.26], [-5.93, 6.25, 28.1], [-5.81, 4.91, 40.76], [-3.89, 2.87, 39.73], [-5.8, 0.82, 38.52], [-5.8, 2.88, 37.45], [-3.9, 4.94, 36.24], [-5.8, 2.89, 35.13], [-5.8, 4.94, 34.0], [-3.91, 2.8, 32.82], [-5.82, 0.57, 31.7], [-5.79, 2.66, 30.56], [-3.98, 0.4, 29.33], [-5.89, 2.2, 28.27]], "largest_force_eV_per_A": 0.019}, "run_times": ["structure search with the learned potential PET-MAD and D3 (212 atoms): 509 s on 16 vCPUs (AMD EPYC).", "r²SCAN+rVV10 potentials and edges of a bulk crystal in our DFT code (20 atoms): 13 s on 16 vCPUs (AMD EPYC).", "HSE06 band edges of a bulk crystal in our DFT code (20 atoms): 16 s on 60 vCPUs (AMD EPYC).", "r²SCAN+rVV10 relaxation of a slab in our DFT code, 7 runs (72 to 212 atoms): 123 to 2,181 s each on 16 vCPUs (AMD EPYC, Intel Xeon).", "r²SCAN+rVV10 single point of a slab in our DFT code, 3 runs (212 atoms): 587 to 1,169 s each on 60 vCPUs (AMD EPYC, Intel Xeon).", "r²SCAN+rVV10 single point of a slab in our DFT code, 4 runs (72 to 140 atoms): 189 to 240 s each on 16 vCPUs (Intel Xeon)."]}